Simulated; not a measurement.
{"title": "Ordered monolayers of R–SO₃H (R = dodecyl) on bare W(110)", "method": "Plane-wave PAW DFT in VASP 6.6.1, at 0 K with no vibrations. rev-vdW-DF2 relaxed the structures, and r²SCAN+rVV10, optB88-vdW and BEEF-vdW are single points on those. The three vdW-DFs use VASP's recommended PAW datasets at 500 eV, and r²SCAN+rVV10 harder ones at 600 eV. The single points have real-space projectors, a dipole correction and on a metal a finer mesh of k-points than the relaxations. Smearing is Gaussian, of 0.15 eV on a metal and otherwise 0.03, and energies are extrapolated to none. At each density, rigid molecules with extended chains were packed from random starts, the learned potential PET-MAD-S with D3 relaxed and varied the best of those, and DFT relaxed the lowest few. The free molecule is the lowest of up to four conformers, with its chain extended.", "known_errors": "This kind of calculation missed our marks against measured monolayers, each of which was compared at its measured density, or else at the one with the lowest energy per molecule. For 33 layers the change of work function was off by 0.5 to 0.6 eV (69 to 87%, by the functional), mostly too negative, which is about as poor as guessing one value. Only 8 of those were measured from a clean face, and there rev-vdW-DF2 was off by 0.4 eV (56%). The tilts of 22 were off by 23° (109%), mostly too large. The thicknesses of 13 were off by 18%, and the densities of 18 by 19%, both mostly too small. The energies are unchecked. A second, harder search of 55 random layers found a packing over 0.1 eV lower for 3 of them, by up to 0.3 eV (16%). It moved their changes of work function, which depend strongly on the packing, by about 0.14 eV (12%) on average, and by up to 1.6 eV. Finer k-points moved 16 layers' energies by at most 0.02 eV (0.3% on average). The layer is a perfect crystal with at most three molecules in its cell, on a flat face. So small a cell can space the heads unevenly, which overstates a layer's crowding. A real layer has disordered chains, domains and pinholes, and may rebuild the face, as thiolates do on Cu, Ag and Au by binding adatoms. The search started from the stated form of the head, with acidic protons free to move, so another form may be lower. No barrier to forming the layer, or to its falling apart, was calculated. The energies leave out the entropy that a gas loses on binding, and any solvent, so they don't by themselves say which density forms. ", "face": {"name": "bare W(110)", "made": "The slab was cut from the bulk crystal, with 4 atomic layers. The lowest 2 are held at the bulk's places. It keeps the lattice constants of r²SCAN+rVV10, and was relaxed again in each layer's own cell."}, "molecule": {"formula": "C₁₂H₂₆O₃S", "smiles": "OS(=O)(=O)CCCCCCCCCCCC", "R": "dodecyl"}, "equation": "R–SO₃H → RSO₃* + ½ H₂", "notation": "* marks what is on the face, and a negative energy is downhill from the clean face and the gas. A tilt is from the face's normal, and the thickness runs from the clean face's highest atom to each molecule's highest, both other than H, and is averaged over the cell's molecules. The change of work function is that of the vacuum level over the face, against that under the slab.", "layers": [{"molecules_per_nm²": 4.72, "area_per_molecule_Å²": 21.2, "molecules_in_the_cell": 1, "k_points": "9×10", "energy_of_the_equation_per_molecule_eV": {"rev-vdW-DF2": -3.43, "r²SCAN+rVV10": -3.69, "optB88-vdW": -3.93, "BEEF-vdW": -2.83}, "energy_per_area_in_rev-vdW-DF2_eV_per_nm²": -16.2, "change_of_work_function_eV": {"rev-vdW-DF2": -3.47, "r²SCAN+rVV10": -3.59, "optB88-vdW": -3.43, "BEEF-vdW": -3.34}, "work_function_of_the_clean_slab_eV": {"rev-vdW-DF2": 5.07, "r²SCAN+rVV10": 5.02, "optB88-vdW": 5.07, "BEEF-vdW": 5.07}, "tilt_of_each_tail_degrees": [34], "thickness_Å": 15.7, "gauche_bonds_within_the_cell's_tails": 0, "each_molecule's_bonds_to_the_face_Å": ["O–W 2.22, O–W 2.24, O–W 2.27"], "packings_relaxed_with_the_potential": 74, "DFT's_other_packings_above_it_eV_per_molecule": [0.0, 0.1]}, {"molecules_per_nm²": 4.04, "area_per_molecule_Å²": 24.7, "molecules_in_the_cell": 2, "k_points": "5×8", "energy_of_the_equation_per_molecule_eV": {"rev-vdW-DF2": -3.36, "r²SCAN+rVV10": -3.59, "optB88-vdW": -3.84, "BEEF-vdW": -2.84}, "energy_per_area_in_rev-vdW-DF2_eV_per_nm²": -13.6, "change_of_work_function_eV": {"rev-vdW-DF2": -3.27, "r²SCAN+rVV10": -3.42, "optB88-vdW": -3.24, "BEEF-vdW": -3.15}, "work_function_of_the_clean_slab_eV": {"rev-vdW-DF2": 5.07, "r²SCAN+rVV10": 5.02, "optB88-vdW": 5.07, "BEEF-vdW": 5.07}, "tilt_of_each_tail_degrees": [39, 49], "thickness_Å": 14.2, "gauche_bonds_within_the_cell's_tails": 0, "each_molecule's_bonds_to_the_face_Å": ["O–W 2.22, O–W 2.26, O–W 2.27", "O–W 2.21, O–W 2.28, O–W 2.29"], "packings_relaxed_with_the_potential": 78, "DFT's_other_packings_above_it_eV_per_molecule": [0.06, 0.13]}, {"molecules_per_nm²": 3.54, "area_per_molecule_Å²": 28.3, "molecules_in_the_cell": 1, "k_points": "8×8", "energy_of_the_equation_per_molecule_eV": {"rev-vdW-DF2": -3.29, "r²SCAN+rVV10": -3.51, "optB88-vdW": -3.76, "BEEF-vdW": -2.79}, "energy_per_area_in_rev-vdW-DF2_eV_per_nm²": -11.6, "change_of_work_function_eV": {"rev-vdW-DF2": -3.1, "r²SCAN+rVV10": -3.26, "optB88-vdW": -3.07, "BEEF-vdW": -2.98}, "work_function_of_the_clean_slab_eV": {"rev-vdW-DF2": 5.07, "r²SCAN+rVV10": 5.02, "optB88-vdW": 5.06, "BEEF-vdW": 5.06}, "tilt_of_each_tail_degrees": [52], "thickness_Å": 12.7, "gauche_bonds_within_the_cell's_tails": 0, "each_molecule's_bonds_to_the_face_Å": ["O–W 2.22, O–W 2.23, O–W 2.33"], "packings_relaxed_with_the_potential": 78, "DFT's_other_packings_above_it_eV_per_molecule": [0.05, 0.06]}], "between_the_densities": {"molecules_per_nm²_with_the_lowest_energy_per_molecule": {"rev-vdW-DF2": 4.72, "r²SCAN+rVV10": 4.72, "optB88-vdW": 4.72, "BEEF-vdW": 4.04}, "one_density_is_within_0.05_eV_of_the_lowest_in_every_method": true, "energy_of_each_added_molecule_eV": {"from 3.54 to 4.04 per nm²": {"rev-vdW-DF2": -3.9, "r²SCAN+rVV10": -4.2, "optB88-vdW": -4.4, "BEEF-vdW": -3.1}, "from 4.04 to 4.72 per nm²": {"rev-vdW-DF2": -3.9, "r²SCAN+rVV10": -4.3, "optB88-vdW": -4.5, "BEEF-vdW": -2.8}}, "note": "An added molecule's energy is a small difference between two layers, which magnifies their errors several times."}, "structure_of_one_layer": {"molecules_per_nm²": 4.72, "cell_Å": [[0.913, 5.162, 0.0], [-3.65, 2.581, 0.0], [0.0, 0.0, 42.0]], "atoms_Å": ["W -2.74 3.87 1.00 held", "W -1.83 5.16 3.24 held", "W -1.83 1.29 5.48", "W -0.91 2.57 7.67", "W 0.00 3.87 1.00 held", "W 0.00 0.00 3.24 held", "W -2.74 3.87 5.49", "W -1.83 5.16 7.70", "W -1.83 1.29 1.00 held", "W -0.91 2.58 3.24 held", "W 0.00 3.87 5.48", "W -3.65 2.59 7.70", "O -3.46 2.82 9.92", "S -2.17 3.48 10.29", "O -1.99 4.91 9.89", "O -1.00 2.65 9.93", "C -2.23 3.55 12.08", "C -1.05 4.32 12.68", "C -1.23 4.51 14.19", "C -0.13 5.34 14.84", "C -0.37 5.60 16.32", "C 0.72 6.45 16.98", "C 0.46 6.75 18.45", "C 1.55 7.60 19.11", "C 1.26 7.91 20.58", "C 2.35 8.75 21.25", "C 2.06 9.08 22.71", "C 3.15 9.93 23.36", "H -3.19 4.04 12.30", "H -2.28 2.50 12.42", "H -0.99 5.30 12.17", "H -0.11 3.80 12.45", "H -1.29 3.52 14.68", "H -2.21 5.00 14.38", "H 0.85 4.84 14.70", "H -0.04 6.31 14.30", "H -0.46 4.64 16.86", "H -1.35 6.10 16.45", "H 0.83 7.40 16.43", "H 1.70 5.93 16.88", "H 0.34 5.80 19.01", "H -0.52 7.27 18.55", "H 2.52 7.07 19.03", "H 1.67 8.54 18.55", "H 1.13 6.97 21.14", "H 0.29 8.44 20.66", "H 3.32 8.23 21.17", "H 2.48 9.70 20.68", "H 1.09 9.61 22.78", "H 1.93 8.14 23.28", "H 3.30 10.88 22.82", "H 2.91 10.17 24.41", "H 4.12 9.40 23.35"]}, "run_times": ["rev-vdW-DF2 relaxation of a molecule in VASP, with the learned potential PET-MAD-S choosing the steps, 3 runs (42 atoms): 428 to 532 s each on 32 vCPUs (AMD EPYC, Intel Xeon).", "single points of a molecule in VASP, in rev-vdW-DF2, optB88-vdW, BEEF-vdW (42 atoms): 502 s on 32 vCPUs (AMD EPYC).", "single points of a molecule in VASP, in r²SCAN+rVV10 (42 atoms): 347 s on 32 vCPUs (AMD EPYC).", "rev-vdW-DF2 relaxation of a molecule in VASP, with the learned potential PET-MAD-S choosing the steps (2 atoms): 160 s on 8 vCPUs (AMD EPYC).", "single points of a molecule in VASP, in rev-vdW-DF2, optB88-vdW, BEEF-vdW (2 atoms): 206 s on 8 vCPUs (AMD EPYC).", "single points of a molecule in VASP, in r²SCAN+rVV10 (2 atoms): 183 s on 8 vCPUs (AMD EPYC).", "search over packings with the learned potential PET-MAD-S and D3, 2 runs (53 to 57 atoms): 265 to 317 s each on 16 vCPUs (AMD EPYC).", "rev-vdW-DF2 relaxation in VASP, with the learned potential PET-MAD-S choosing the steps, 9 runs (53 to 110 atoms): 870 to 3,763 s each on 32 vCPUs (AMD EPYC, Intel Xeon).", "rev-vdW-DF2 relaxation in VASP, with the learned potential PET-MAD-S choosing the steps, 9 runs (12 to 28 atoms): 562 to 3,917 s each on 16 vCPUs (AMD EPYC, Intel Xeon).", "single points in VASP, in rev-vdW-DF2, optB88-vdW, BEEF-vdW, 6 runs (53 to 110 atoms): 1,642 to 7,101 s each on 32 vCPUs (AMD EPYC).", "single points in VASP, in r²SCAN+rVV10, 6 runs (12 to 110 atoms): 2,325 to 12,737 s each on 32 vCPUs (AMD EPYC, Intel Xeon).", "single points in VASP, in rev-vdW-DF2, with spin, 3 runs (53 to 110 atoms): 629 to 2,179 s each on 32 vCPUs (AMD EPYC, Intel Xeon).", "single points in VASP, in rev-vdW-DF2, optB88-vdW, BEEF-vdW, 6 runs (12 to 28 atoms): 2,171 to 5,491 s each on 16 vCPUs (AMD EPYC).", "search over packings with the learned potential PET-MAD-S and D3 (110 atoms): 553 s on 32 vCPUs (AMD EPYC)."]}